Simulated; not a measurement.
{"reaction": "Cu(Me-amd) + O → Cu(CH3NC(CH2)NCH3) + OH", "what": "Abstraction in the gas: O takes H from C.", "abbreviations": {"Me-amd": "N,N'-dimethylacetamidinate, C4H9N2"}, "about": "One reaction of two uncharged molecules in the gas. The first is a precursor for atomic layer or chemical vapour deposition, a fragment of one or the product of its earlier exchanges, and the other a co-reactant, etchant, by-product or radical that it may meet. Such reactions run where doses overlap, and are only analogues of those on a surface. The reaction was listed by rule, so the same pair may react faster in another way, and its molecules may never have been made. Each is taken as a monomer, though some, such as BH3 and many of Al's, dimerise. Formulas show which atoms are joined, and no multiple bonds.", "method": {"program": "PySCF 2.15.1, in Gaussian basis sets with density fitting. Elements beyond Kr have scalar-relativistic core potentials, and lighter ones no relativity.", "search": "The learned potential OrbMol-v2 searched each molecule's shapes, conformers and spins. It sought the path from random guesses with the bonds half made, and by drawing the free molecules together, and followed each saddle down on both sides. Isomers of one complex are taken to interconvert freely.", "structures": "The lowest few forms of each molecule and the lowest path's saddles were relaxed in ωB97X-D3(BJ), in def2-TZVP with def2-SVP on C and H. So were that path's intermediates, and the reactants' complex and the deepest one where the potential binds them by over 34 kJ/mol, in one whole spin. That functional also gave the harmonic vibrations (by finite differences), the dipoles, the Mayer bond orders and the Hirshfeld charges, whose free atoms are spherical, spin-restricted Hartree–Fock ones.", "energies": "Single points on those structures in def2-TZVPD, with no counterpoise correction. ωB97M-V is the main method, and each molecule has the spin that is lowest in it. Open shells are unrestricted, and so is a singlet saddle, pair's complex or molecule with a partly filled d shell, where ωB97X-D3(BJ) finds that lower. Those states were tested for stability only in that functional, from which the others start. The d⁰ molecules of Cr, Ru and Os were tested too, unless a doubt says otherwise, but are taken as open shells only where all four functionals prefer that by 8 kJ/mol or more, since exact exchange favours it. Other singlet molecules are restricted and untested. r²SCAN has no exact exchange, and usually puts barriers too low. Spin–orbit coupling is left out, but for the levels of free O, OH and halogen atoms, which are from separate first-order PBE0 runs in our DFT code.", "CCSD(T)": "On restricted Hartree–Fock orbitals with a frozen core, in def2-TZVPP, plus MP2's change on going to def2-QZVPP. It isn't extrapolated to a complete basis. Transition metals' outer s and p shells, and the d shells of Ga to Br and In to I, are correlated in these valence bases with no counterpoise correction, which overbinds their saddles and complexes (by up to 26 kJ/mol, or 39%, in a few tests in MP2).", "thermal_terms": "Ideal gases at 1 bar, of rigid rotors with unscaled harmonic vibrations, each in one conformer. The entropy of modes under about 100 cm⁻¹ is damped by Grimme's formula. All the methods share these terms.", "rates": "Transition-state theory from the free reactants over each saddle, with Eckart's tunnelling. That is in series with their meeting, as hard spheres 5 Å across, and with the products' parting, by detailed balance with such a meeting (or for a single product, with its falling apart at kT/h). They're forward rates, in the limit of high pressure, with any complex in a steady state. An error of 10 kJ/mol changes one eightfold at 300 °C. The shared entropies' error can be tenfold too, and isn't in the spread."}, "known_errors": ["Against measurements on small molecules, ωB97M-V missed three of our five marks. Its reaction enthalpies are off by 7 kJ/mol on average (8%) in 27 cases with no transition metal, which passed, and by 20 (24%) in 14 with one, which missed. Its 16 rates of abstraction are off threefold on average, which passed. Its 12 other rates are off twentyfold, and their changes between like cases by 106%, which missed. The worst are its only two of transition metals: Ti(NMe2)4 with NH3 is ten million times too slow, for no known reason, and Fe(CO)4 with H2, which changes spin, 20,000 times too fast. Its 20 activation energies are off by 7 kJ/mol (42%), which missed. In that order CCSD(T), which lacks that Ti case, is off by 6%, 16%, elevenfold, eightfold and 21%. Four more cases have no calculated rate. Nearly all the rates are of silanes and germanes, and none is of Mo, W, Ru, Rh or Ir, nor of an exchange between centres, a silylation, an addition to an oxo or a transfer of O.", "In 47 random cases with a rate, most of them small, a separate search from other random starts gave one over ten times higher in 1 (2%), by 300,000 times, and over ten times lower in 2.", "DFT refines only the potential's lowest saddle for a stage, unless that fails. "], "molecules": {"Cu(Me-amd)": {"spin": "singlet", "reacting_bonds": ["C–H 1.10 Å, order 0.94"], "charges_e": ["Cu +0.38", "C -0.11"], "dipole_D": 0.59, "symmetry_number": 1}, "O": {"spin": "triplet", "dipole_D": 0.0, "symmetry_number": 1}, "Cu(CH3NC(CH2)NCH3)": {"spin": "doublet", "charges_e": ["Cu +0.38"], "dipole_D": 0.67, "symmetry_number": 2}, "OH": {"spin": "doublet", "reacting_bonds": ["O–H 0.98 Å, order 0.99"], "charges_e": ["O -0.17"], "dipole_D": 1.75, "symmetry_number": 1}}, "reaction_enthalpy_at_298_K_kJ_mol": {"ωB97M-V": -25.1, "PW6B95-D3(BJ)": -27.7, "PBE0-D3(BJ)": -34.1, "r²SCAN-D4": -56.8, "CCSD(T)": -22.0, "range": "34.8 kJ/mol, 105% of their mean size", "signs": "agree"}, "of_which_zero_point_kJ_mol": -14.1, "reaction_entropy_at_298_K_J_mol_K": 17.3, "ωB97M-V_reaction_free_energy_at_1_bar_kJ_mol": {"100 °C": -31.9, "200 °C": -34.2, "300 °C": -36.7, "400 °C": -39.3}, "paths": [{"whole_spin": "triplet", "tries": 240, "path": "The lowest found. A lower one may exist.", "stages": [{"saddle_between": "the reactants' complex and the products' complex, by descents on the potential, whose saddle is like this one", "imaginary_mode_cm-1": "2044i", "enthalpy_over_the_free_reactants_at_298_K_kJ_mol": {"ωB97M-V": -107.7, "PW6B95-D3(BJ)": -129.1, "PBE0-D3(BJ)": -143.6, "r²SCAN-D4": -217.7, "range": "110.0 kJ/mol, 74% of their mean size", "signs": "agree"}, "of_which_zero_point_kJ_mol": -12.0, "entropy_at_298_K_J_mol_K": -136.7, "parting": ["C–H 1.34 Å, order 0.51"], "forming": ["O–H 1.21 Å, order 0.47"], "other_bonds_between_the_two": ["Cu–O 1.82 Å, order 0.86"], "charge_on_the_first_reactants_atoms_e": 0.44, "spin_on_them": 1.38, "structure_Å": "Cu 0.00 0.00 0.00; C -0.35 2.18 1.99; H -0.69 1.38 2.66; H -1.02 3.05 2.09; H 0.65 2.53 2.29; N -0.35 1.70 0.63; C 0.13 2.60 -0.35; C 0.22 2.02 -1.73; H 0.76 2.64 -2.45; H -0.76 1.69 -2.12; H 0.92 0.87 -1.73; N 0.47 3.78 0.02; C 0.96 4.73 -0.96; H 1.08 5.71 -0.48; H 1.94 4.42 -1.36; H 0.27 4.84 -1.81; O 1.15 -0.26 -1.39"}], "lowest_complexes_found": [{"what": "the products' complex", "enthalpy_over_the_free_reactants_at_298_K_kJ_mol": {"ωB97M-V": -304.5, "PW6B95-D3(BJ)": -312.7, "PBE0-D3(BJ)": -325.0, "r²SCAN-D4": -384.4, "range": "79.9 kJ/mol, 24% of their mean size", "signs": "agree"}, "entropy_at_298_K_J_mol_K": -118.2, "parting": ["C–H 6.02 Å, order 0.00"], "forming": ["O–H 0.96 Å, order 0.96"], "other_bonds_between_the_two": ["Cu–O 1.78 Å, order 1.06"], "charge_on_the_first_reactants_atoms_e": 0.5, "spin_on_them": 1.85}, {"what": "the reactants' complex", "enthalpy_over_the_free_reactants_at_298_K_kJ_mol": {"ωB97M-V": -248.4, "PW6B95-D3(BJ)": -255.6, "PBE0-D3(BJ)": -265.7, "r²SCAN-D4": -324.3, "range": "75.9 kJ/mol, 28% of their mean size", "signs": "agree"}, "entropy_at_298_K_J_mol_K": -117.5, "parting": ["C–H 1.10 Å, order 0.94"], "forming": ["O–H 6.11 Å, order 0.00"], "other_bonds_between_the_two": ["Cu–O 1.76 Å, order 1.12"], "charge_on_the_first_reactants_atoms_e": 0.35, "spin_on_them": 0.85}]}], "rates": {"°C": [100, 200, 300, 400], "log10_rate_constant_cm3_per_molecule_and_s": {"ωB97M-V": [-9.2, -9.2, -9.1, -9.1], "PW6B95-D3(BJ)": [-9.2, -9.2, -9.1, -9.1], "PBE0-D3(BJ)": [-9.2, -9.2, -9.1, -9.1], "r²SCAN-D4": [-9.2, -9.2, -9.1, -9.1], "range": [0.0, 0.0, 0.0, 0.0]}, "ωB97M-V_log10_chance_per_collision": [0.0, 0.0, 0.0, 0.0], "ωB97M-V_limited_at_300_°C_by": "the reactants' meeting, so this is only a ceiling, and the need to line up can make the real rate far lower", "ωB97M-V_tunnelling_factor_at_the_highest_saddle": [1.0, 1.0, 1.0, 1.0]}, "doubts": ["Some of these results are doubtful; see the notes after them."], "notes_on_the_results": {"doubts": ["Its highest saddle lies below the free reactants in electronic energy, where transition-state theory overstates the rate. No barrier was sought on the way into the complex before it.", "At 100 °C and 1 bar a complex's free energy in ωB97M-V is 228 kJ/mol under both the free reactants' and the products'. So once collisions have cooled it the pair can be held there, and the products may come far more slowly than this rate, which counts only free reactants."]}, "run_times": ["search over shapes, conformers and spins, with the learned potential OrbMol-v2, 3 runs (2 to 16 atoms): 9 to 63 s each on 4 vCPUs (AMD EPYC, Intel Xeon).", "ωB97X-D3(BJ) relaxations and vibrations, and single points in four functionals, in PySCF, 2 runs (15 to 16 atoms): 1,085 to 1,630 s each on 8 vCPUs (AMD EPYC).", "ωB97X-D3(BJ) relaxations and vibrations, and single points in four functionals, in PySCF, 2 runs (1 to 2 atoms): 5 to 7 s each on 4 vCPUs (AMD EPYC).", "search for a reaction's path, with the learned potential OrbMol-v2, 2 runs (17 atoms): 393 to 983 s each on 16 vCPUs (AMD EPYC, Intel Xeon).", "ωB97X-D3(BJ) saddle search and vibrations, and single points in four functionals, in PySCF (17 atoms): 2,169 s on 8 vCPUs (AMD EPYC).", "ωB97X-D3(BJ) relaxation of a complex, its vibrations, and single points in four functionals, in PySCF, 2 runs (17 atoms): 2,192 to 2,519 s each on 8 vCPUs (AMD EPYC).", "CCSD(T) in a triple-zeta basis, and MP2 in that and a quadruple-zeta one, in PySCF, 2 runs (15 to 16 atoms): 3,527 to 16,091 s each on 32 vCPUs (AMD EPYC, Intel Xeon).", "CCSD(T) in a triple-zeta basis, and MP2 in that and a quadruple-zeta one, in PySCF, 2 runs (1 to 2 atoms): 5 s each on 4 vCPUs (AMD EPYC)."]}